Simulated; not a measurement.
{"formula": "FrAlTe2", "space_group": "C2/c", "property": "Bader charges", "method": {"name": "r²SCAN+rVV10, with Bader's analysis of the density", "program": "our DFT code", "known_error": "In our tests on over 100 crystals, our DFT code's and VASP's mean charges of an element differed by 0.01 e in the median, and by about 0.3 e at most, in perchlorates, where our DFT code's match a calculation with all the electrons."}, "notes": ["A Bader charge is not an oxidation state: in a salt it's usually smaller, and in an alloy it also counts how the atoms share the space.", "Our own script averages the atoms' charges, and gives any maximum of the density on a bond between two like atoms of a non-metal or metalloid to those atoms.", "The values leave out spin–orbit coupling.", "The remaining notes are on the crystal's structure and ground state.", "Nearly all the compounds of Fr from which the hull is built are copies of like elements' compounds, so a missing competing phase is likelier than usual.", "The gap in r²SCAN+rVV10 is typically 20 to 30% too narrow, by our tests."], "structure": {"cell": {"a": 8.14, "b": 13.473, "c": 6.577, "beta": 114.07}, "sites": [["Fr", "4e", 0, 0.1369, 0.25], ["Al", "4e", 0, 0.5023, 0.25], ["Te", "8f", 0.1892, 0.3897, 0.0996]], "relaxed_in": "r²SCAN+rVV10", "starting_structure": "a guess, made by putting other elements into another crystal's structure, with its cell estimated from like compounds, by learned potentials and a fit to DFT's volumes"}, "values": {"mean_charges_e": {"Fr": 0.8, "Al": 2.01, "Te": -1.41}, "mean_basin_volumes_Å3": {"Fr": 46.2, "Al": 8.0, "Te": 55.2}}, "ground_state": {"method": "r²SCAN+rVV10", "program": "our DFT code", "energy_above_hull_meV_per_atom": 0, "magnetic_order": "none"}, "run_times": {"this_property": ["Our DFT code, r²SCAN+rVV10 single point with Bader charges (8 atoms, 120 k-points): 30 s on 4 vCPUs (AMD EPYC)."]}}